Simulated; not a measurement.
{"material": "F-43m InAs(110) on Ibam SiSe₂(010)", "family": "junctions of semiconductors and insulators", "design": {"substrate": "SiSe2", "film": "InAs", "fit": 1}, "method": "One abrupt interface between two stoichiometric slabs in vacuum, at 0 K, with the film strained to the substrate. Indices are on the axes of each space group's standard setting. Each crystal was relaxed beforehand in r²SCAN+rVV10 in VASP. The learned potential PET-MAD ranked its faces and endings, and with D3 chose the arrangement, and but for magnetic metals and some other magnets set the film's thinning and inner displacements and each slab's far face, which DFT holds as they are. r²SCAN+rVV10 in our DFT code (PAW, 480 eV, dipole correction) relaxed up to 6 Å on each side of the interface, and the same atoms of each slab alone, for up to three pairs of endings. The values are those of the pair with the highest work of separation less the cost of its two cuts, which is the potential's less what the bare slabs gain in DFT. Band edges are those of the unstrained bulk crystals in HSE06, plus any spin–orbit shift from r²SCAN in VASP, lined up by the atoms' potentials in each slab's middle, and followed to the interface along any field there.", "check_against_measurements": {"summary": "The valence offsets were compared with published measurements on 103 pairs, whatever face was measured, and the conduction offsets on 40, many of them derived from measured gaps. They were 0.91 and 0.93 eV off (root mean square). Half of the valence offsets were within 0.38 eV, but 19 missed by over 1 eV, and the worst by 3.9 eV. Sorted afterwards, those with a face that is said to be made neutral by a partly filled plane, or with a warning of a field, did no better than predicting no change, and those with a gap of over 6 eV were about 1.2 eV off. The work and the dipole are unchecked. About a fifth of the library was added after this comparison: most of its magnets, ordered alloys and semimetals, every crystal of over 24 atoms, and those with Pr, Nd or a noble gas.", "properties": {"valence offset": {"bar": "missed, with a mean error in a change of 0.92 eV, against a bar of 0.35 and 1.76 for predicting no change", "least_change_taken_as_resolved": "0.95 eV"}, "conduction offset": {"bar": "missed, with a mean error in a change of 0.70 eV, against a bar of 0.35 and 1.42 for predicting no change", "least_change_taken_as_resolved": "0.95 eV"}}}, "known_limit": "Our DFT code often warns that a k-mesh, which is shifted off Γ, lacks the crystal's symmetry. For 107 bulk crystals with that warning, the HSE06 gaps were within 0.1 eV of VASP's. Its effect on the slabs is untested.", "warnings": ["Nothing tests how far the two crystals would react in time, or whether this interface could be grown. Other faces, endings or oxygen contents can give very different values."], "caution": "Some of these results are doubtful; see the notes after them.", "substrate": {"formula": "SiSe2", "space_group": "Ibam", "lattice_lengths_A": [6.008, 9.642, 5.851], "face": "(010)", "cells_in_the_ending": 1, "outer_planes_before_relaxing": "Se₂, Si₂ at 1.2 Å, Se₂ at 2.4 Å", "on_the_relaxed_bare_face": "each element's outermost atom lies at a depth of 0.0 Å for Se and 1.2 Å for Si", "hse06_gap_eV": 2.66, "r2scan_rvv10_gap_without_spin_orbit_coupling_eV": 2.04, "spin_orbit_coupling_included": true, "bare_ionisation_energy_eV": 6.22, "bare_electron_affinity_eV": 3.56}, "film": {"formula": "InAs", "space_group": "F-43m", "lattice_lengths_A": [6.088, 6.088, 6.088], "face": "(110)", "cells_in_the_ending": 1, "outer_planes_before_relaxing": "InAs, InAs at 2.2 Å", "on_the_relaxed_bare_face": "each element's outermost atom lies at a depth of 0.0 Å for As and 0.7 Å for In", "note": "The lattice lengths are the unstrained crystal's, and the bare levels the strained film's.", "hse06_gap_eV": 0.29, "r2scan_rvv10_gap_without_spin_orbit_coupling_eV": 0.12, "spin_orbit_coupling_included": true, "bare_ionisation_energy_eV": 5.13, "bare_electron_affinity_eV": 4.84}, "fit": "4 cells of InAs(110) on 3 of SiSe₂(010), with [001] along [100], in 105.4 Å² and 160 atoms; the film is strained by +1.9% and −1.3% in the plane and +0.2% along its normal", "values": {"valence_offset_eV": 1.38, "conduction_offset_eV": -0.98, "work_of_separation_J_per_m2": 0.2, "shortest_distance_across_A": 3.32, "interface_dipole_eV": 0.3, "alignment": "straddling (type I), with the lower conduction edge in InAs and the higher valence edge in InAs"}, "standard_errors": {}, "definitions": {"valence_offset_eV": "The film's valence edge less the substrate's.", "conduction_offset_eV": "The film's conduction edge less the substrate's.", "work_of_separation_J_per_m2": "The energy to part the interface into two relaxed slabs, with the film still strained.", "shortest_distance_across_A": "The shortest distance between an atom of the substrate and one of the film.", "interface_dipole_eV": "How far joining raises the film's levels against the substrate's, from where a common vacuum level puts them."}, "search": ["the learned potential PET-MAD, with D3's dispersion, relaxed 32 placings, and has a work of separation of 0.21 J/m² for this one", "SiSe₂ ends, before relaxing and in one cell of its face, in Se₂, Si₂ at 1.2 Å, Se₂ at 2.4 Å", "InAs ends, before relaxing and in one cell of its face, in InAs, InAs at 2.2 Å"], "other_endings": [], "bonding": "shortest distance across 3.32 Å (In–Se, the film's atom first); contacts within 1.17 times their covalent radii and 0.7 Å of both atoms' shortest: none", "structure": {"cell_A": [[0.0, 6.008, 0.0], [-17.552, 0.0, 0.0], [0.0, 0.0, 56.0]], "symbols": "Se Se Si Si Se Se Se Se Si Si Se Se Se Se Si Si Se Se Se Se Si Si Se Se Se Se Si Si Se Se Se Se Si Si Se Se Se Se Si Si Se Se Se Se Si Si Se Se Se Se Si Si Se Se Se Se Si Si Se Se Se Se Si Si Se Se Se Se Si Si Se Se In As In As In As In As In As In As In As In As In As In As In As In As In As In As In As In As In As In As In As In As In As In As In As In As In As In As In As In As In As In As In As In As In As In As In As In As In As In As In As In As In As In As In As In As", "substrate_atoms": 72, "positions_from_the_learned_potential_A": [[-11.7, 4.27, 7.14], [-8.78, 1.77, 7.13], [-7.31, 3.01, 8.36], [-10.24, 3.01, 8.35], [-11.7, 1.74, 9.56], [-8.78, 4.28, 9.57], [-8.78, 1.28, 12.02], [-11.7, 4.73, 12.02], [-10.24, 0.0, 13.22], [-7.31, 0.0, 13.22], [-8.78, 4.73, 14.41], [-11.7, 1.28, 14.41], [-11.7, 4.29, 16.84], [-8.78, 1.72, 16.84], [-7.31, 3.0, 18.04], [-10.24, 3.0, 18.04], [-11.7, 1.72, 19.23], [-8.78, 4.29, 19.23], [-8.62, 1.16, 21.6], [-11.89, 4.85, 21.77], [-10.23, 0.06, 22.78], [-7.33, 5.83, 22.95], [-8.94, 4.74, 24.12], [-11.5, 1.57, 23.92], [-5.85, 4.27, 7.14], [-2.93, 1.77, 7.13], [-1.46, 3.01, 8.36], [-4.39, 3.01, 8.35], [-5.85, 1.74, 9.56], [-2.93, 4.28, 9.57], [-2.93, 1.28, 12.02], [-5.85, 4.73, 12.02], [-4.39, 0.0, 13.22], [-1.46, 0.0, 13.22], [-2.93, 4.73, 14.41], [-5.85, 1.28, 14.41], [-5.85, 4.29, 16.84], [-2.93, 1.72, 16.84], [-1.46, 3.0, 18.04], [-4.39, 3.0, 18.04], [-5.85, 1.72, 19.23], [-2.93, 4.29, 19.23], [-3.06, 1.15, 21.6], [-5.85, 4.5, 21.83], [-4.36, 5.83, 22.94], [-1.46, 0.04, 22.78], [-2.75, 4.72, 24.11], [-5.84, 1.05, 24.2], [-0.0, 4.27, 7.14], [-14.63, 1.77, 7.13], [-13.17, 3.01, 8.36], [-16.09, 3.01, 8.35], [-0.0, 1.74, 9.56], [-14.63, 4.28, 9.57], [-14.63, 1.28, 12.02], [0.0, 4.73, 12.02], [-16.09, 0.0, 13.22], [-13.16, 0.0, 13.22], [-14.63, 4.73, 14.41], [0.0, 1.28, 14.41], [0.0, 4.29, 16.84], [-14.63, 1.72, 16.84], [-13.16, 3.0, 18.04], [-16.09, 3.0, 18.04], [0.0, 1.72, 19.23], [-14.63, 4.29, 19.23], [-14.62, 1.54, 21.75], [-17.35, 4.84, 21.77], [-16.09, 0.31, 22.99], [-13.15, 0.32, 22.99], [-14.61, 5.36, 24.48], [-0.2, 1.55, 23.93], [-14.61, 1.52, 48.15], [-16.81, 2.78, 48.87], [-16.8, 4.09, 46.56], [-14.61, 5.57, 46.44], [-14.61, 1.11, 44.29], [-16.81, 2.6, 44.34], [-16.81, 4.09, 42.16], [-14.62, 5.58, 42.16], [-1.45, 1.09, 40.01], [-16.81, 2.58, 40.01], [-16.81, 4.09, 37.85], [-1.45, 5.58, 37.85], [-14.62, 1.09, 35.7], [-16.81, 2.58, 35.7], [-16.81, 4.09, 33.54], [-14.62, 5.58, 33.54], [-14.61, 1.12, 31.42], [-16.82, 2.6, 31.39], [-16.77, 4.1, 29.21], [-14.61, 5.61, 29.26], [-14.61, 1.5, 27.45], [-16.79, 2.84, 26.9], [-1.45, 1.52, 48.15], [-3.64, 2.78, 48.87], [-3.64, 4.09, 46.56], [-1.44, 5.57, 46.44], [-1.45, 1.11, 44.29], [-3.64, 2.6, 44.34], [-3.65, 4.09, 42.16], [-1.45, 5.58, 42.16], [-5.84, 1.09, 40.01], [-3.65, 2.58, 40.01], [-3.65, 4.09, 37.85], [-5.84, 5.58, 37.85], [-1.45, 1.09, 35.7], [-3.65, 2.58, 35.7], [-3.65, 4.09, 33.54], [-1.45, 5.58, 33.54], [-1.46, 1.1, 31.4], [-3.65, 2.59, 31.37], [-3.62, 4.04, 29.13], [-1.44, 5.55, 29.25], [-1.42, 1.5, 27.52], [-3.65, 2.7, 26.85], [-5.84, 1.52, 48.15], [-8.03, 2.78, 48.87], [-8.03, 4.09, 46.56], [-5.83, 5.57, 46.44], [-5.84, 1.11, 44.29], [-8.03, 2.6, 44.34], [-8.03, 4.09, 42.16], [-5.84, 5.58, 42.16], [-10.23, 1.09, 40.01], [-8.03, 2.58, 40.01], [-8.03, 4.09, 37.85], [-10.23, 5.58, 37.85], [-5.84, 1.09, 35.7], [-8.03, 2.58, 35.7], [-8.03, 4.09, 33.54], [-5.84, 5.58, 33.54], [-5.84, 1.09, 31.39], [-8.03, 2.59, 31.37], [-8.04, 4.04, 29.13], [-5.83, 5.5, 29.26], [-5.84, 1.39, 27.49], [-8.02, 2.7, 26.85], [-10.23, 1.52, 48.15], [-12.42, 2.78, 48.87], [-12.41, 4.09, 46.56], [-10.22, 5.57, 46.44], [-10.23, 1.11, 44.29], [-12.42, 2.6, 44.34], [-12.42, 4.09, 42.16], [-10.23, 5.58, 42.16], [-14.62, 1.09, 40.01], [-12.42, 2.58, 40.01], [-12.42, 4.09, 37.85], [-14.62, 5.58, 37.85], [-10.23, 1.09, 35.7], [-12.42, 2.58, 35.7], [-12.42, 4.09, 33.54], [-10.23, 5.58, 33.54], [-10.22, 1.1, 31.4], [-12.41, 2.59, 31.39], [-12.45, 4.1, 29.21], [-10.23, 5.55, 29.25], [-10.25, 1.5, 27.52], [-12.42, 2.85, 26.9]], "relaxed_positions_A": [[-11.7, 4.27, 7.14], [-8.78, 1.77, 7.13], [-7.31, 3.01, 8.36], [-10.24, 3.01, 8.35], [-11.7, 1.74, 9.56], [-8.78, 4.28, 9.57], [-8.78, 1.28, 12.02], [-11.7, 4.73, 12.02], [-10.24, 0.0, 13.22], [-7.31, 0.0, 13.22], [-8.78, 4.73, 14.41], [-11.7, 1.28, 14.41], [-11.7, 4.29, 16.84], [-8.78, 1.72, 16.84], [-7.31, 3.0, 18.04], [-10.24, 3.0, 18.04], [-11.7, 1.72, 19.23], [-8.78, 4.29, 19.23], [-8.63, 1.16, 21.59], [-11.88, 4.85, 21.75], [-10.23, 0.05, 22.78], [-7.33, 5.85, 22.93], [-8.93, 4.75, 24.12], [-11.5, 1.56, 23.92], [-5.85, 4.27, 7.14], [-2.93, 1.77, 7.13], [-1.46, 3.01, 8.36], [-4.39, 3.01, 8.35], [-5.85, 1.74, 9.56], [-2.93, 4.28, 9.57], [-2.93, 1.28, 12.02], [-5.85, 4.73, 12.02], [-4.39, 0.0, 13.22], [-1.46, 0.0, 13.22], [-2.93, 4.73, 14.41], [-5.85, 1.28, 14.41], [-5.85, 4.29, 16.84], [-2.93, 1.72, 16.84], [-1.46, 3.0, 18.04], [-4.39, 3.0, 18.04], [-5.85, 1.72, 19.23], [-2.93, 4.29, 19.23], [-3.06, 1.15, 21.58], [-5.85, 4.51, 21.82], [-4.37, 5.84, 22.93], [-1.46, 0.04, 22.78], [-2.77, 4.73, 24.11], [-5.84, 1.07, 24.19], [-0.0, 4.27, 7.14], [-14.63, 1.77, 7.13], [-13.17, 3.01, 8.36], [-16.09, 3.01, 8.35], [-0.0, 1.74, 9.56], [-14.63, 4.28, 9.57], [-14.63, 1.28, 12.02], [0.0, 4.73, 12.02], [-16.09, 0.0, 13.22], [-13.16, 0.0, 13.22], [-14.63, 4.73, 14.41], [0.0, 1.28, 14.41], [0.0, 4.29, 16.84], [-14.63, 1.72, 16.84], [-13.16, 3.0, 18.04], [-16.09, 3.0, 18.04], [0.0, 1.72, 19.23], [-14.63, 4.29, 19.23], [-14.63, 1.53, 21.74], [-17.36, 4.84, 21.76], [-16.1, 0.3, 22.98], [-13.15, 0.31, 22.98], [-14.62, 5.33, 24.46], [-0.19, 1.54, 23.93], [-14.61, 1.52, 48.16], [-16.8, 2.78, 48.88], [-16.8, 4.08, 46.56], [-14.6, 5.56, 46.45], [-14.61, 1.11, 44.29], [-16.8, 2.6, 44.35], [-16.8, 4.09, 42.17], [-14.61, 5.57, 42.17], [-1.45, 1.08, 40.01], [-16.81, 2.57, 40.01], [-16.8, 4.09, 37.86], [-1.45, 5.57, 37.86], [-14.61, 1.08, 35.7], [-16.81, 2.57, 35.7], [-16.8, 4.09, 33.54], [-14.61, 5.57, 33.54], [-14.61, 1.13, 31.43], [-16.82, 2.59, 31.38], [-16.77, 4.1, 29.2], [-14.61, 5.62, 29.27], [-14.61, 1.51, 27.47], [-16.79, 2.85, 26.89], [-1.45, 1.52, 48.16], [-3.64, 2.78, 48.88], [-3.63, 4.08, 46.56], [-1.44, 5.56, 46.45], [-1.44, 1.11, 44.29], [-3.64, 2.6, 44.35], [-3.64, 4.09, 42.17], [-1.45, 5.57, 42.17], [-5.83, 1.08, 40.01], [-3.64, 2.57, 40.01], [-3.64, 4.09, 37.86], [-5.83, 5.57, 37.86], [-1.45, 1.08, 35.7], [-3.64, 2.57, 35.7], [-3.64, 4.09, 33.54], [-1.45, 5.57, 33.54], [-1.46, 1.09, 31.41], [-3.64, 2.59, 31.36], [-3.62, 4.04, 29.13], [-1.44, 5.56, 29.25], [-1.41, 1.51, 27.51], [-3.65, 2.71, 26.84], [-5.83, 1.52, 48.16], [-8.02, 2.78, 48.88], [-8.02, 4.08, 46.56], [-5.83, 5.56, 46.45], [-5.83, 1.11, 44.29], [-8.03, 2.6, 44.35], [-8.03, 4.09, 42.17], [-5.83, 5.57, 42.17], [-10.22, 1.08, 40.01], [-8.03, 2.57, 40.01], [-8.03, 4.09, 37.86], [-10.22, 5.57, 37.86], [-5.83, 1.08, 35.7], [-8.03, 2.57, 35.7], [-8.03, 4.09, 33.54], [-5.83, 5.57, 33.54], [-5.84, 1.08, 31.4], [-8.03, 2.59, 31.36], [-8.05, 4.04, 29.13], [-5.83, 5.5, 29.26], [-5.84, 1.4, 27.49], [-8.02, 2.71, 26.84], [-10.22, 1.52, 48.16], [-12.41, 2.78, 48.88], [-12.41, 4.08, 46.56], [-10.22, 5.56, 46.45], [-10.22, 1.11, 44.29], [-12.41, 2.6, 44.35], [-12.42, 4.09, 42.17], [-10.22, 5.57, 42.17], [-14.61, 1.08, 40.01], [-12.42, 2.57, 40.01], [-12.42, 4.09, 37.86], [-14.61, 5.57, 37.86], [-10.22, 1.08, 35.7], [-12.42, 2.57, 35.7], [-12.42, 4.09, 33.54], [-10.22, 5.57, 33.54], [-10.21, 1.09, 31.41], [-12.41, 2.59, 31.38], [-12.45, 4.1, 29.2], [-10.23, 5.56, 29.25], [-10.25, 1.51, 27.51], [-12.43, 2.85, 26.89]], "largest_force_eV_per_A": 0.015}, "notes_on_the_results": {"warnings": ["r²SCAN all but closes InAs's gap, so its edges are less sure."]}, "run_times": ["structure search with the learned potential PET-MAD and D3 (160 atoms): 234 s on 16 vCPUs (AMD EPYC).", "r²SCAN+rVV10 potentials and edges of a bulk crystal in our DFT code, 2 runs (2 to 6 atoms): 4 to 6 s each on 16 vCPUs (AMD EPYC).", "HSE06 band edges of a bulk crystal in our DFT code, 2 runs (2 to 6 atoms): 6 to 11 s each on 16 vCPUs (AMD EPYC).", "r²SCAN+rVV10 relaxation of a slab in our DFT code, 3 runs (72 to 160 atoms): 120 to 1,423 s each on 16 vCPUs (Intel Xeon).", "r²SCAN+rVV10 single point of a slab in our DFT code, 3 runs (72 to 160 atoms): 79 to 399 s each on 16 vCPUs (Intel Xeon)."]}